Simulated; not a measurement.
{"series": "Pairs of Hf on a site of Y with a defect on a site of Y in bixbyite Y2O3, at the charge +1", "what_changes": "the partner", "about": "These values are gathered from the members' own records, and the series may have further members that aren't given here. A pair of members is compared in the methods that have both. The methods disagree on it if two put it in opposite orders, each by more than any stated margin, and it's otherwise too close to tell if one is within that margin. Signs are counted likewise. A percentage is null where the mean size is within the margin. Agreement between methods doesn't show that they're right.", "quantities": [{"quantity": "the relaxation volume with the Fermi level tied to the conduction band's edge, in Å³", "methods_and_checks": ["Plane-wave PAW DFT, from supercells' stresses, with each method on its own lattice. Against measurements, and as a share of their mean size, HSE06 missed the volumes of 12 dopants in Si, Ge, GaAs and diamond by 20% on average, the pressure shifts of 16 levels in Si, Ge, GaAs and InP by 19%, and the traceless dipoles of 6 defects in Si and diamond by 26%, with every clear sign right. Most of those levels' shifts are largely the band's own. No other host was checked, and so no oxide or nitride."], "members": [{"member": "Al on a site of Y", "HSE06": -11.4, "DD-r²SCAN": -12.0, "r²SCAN": -12.3}, {"member": "Ca on a site of Y", "HSE06": 0.2, "DD-r²SCAN": 0.0, "HSEsol": -0.3}], "agreement": {"margin": 0.7, "all methods": {"on_each_member's_sign": {"agree": 1, "disagree": 0, "too_close_to_tell": 1}, "on_each_pair's_order": {"agree": 1, "disagree": 0}}, "DD-r²SCAN against HSE06": {"on_each_member's_sign": {"agree": 1, "disagree": 0, "too_close_to_tell": 1}, "on_each_pair's_order": {"agree": 1, "disagree": 0}, "mean_difference": -0.4, "mean_absolute_difference_as_percent_of_the_mean_size": 6.9, "mean_absolute_difference_in_changes_between_members_as_percent_of_their_mean_size": 3.4}}}]}